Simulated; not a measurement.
{"formula": "VMoN2", "space_group": "P6_3/mmc", "property": "magnetic ground state among collinear orders", "method": {"name": "r²SCAN", "program": "dft", "known_error": "On metals of V to Ni other than oxides and halides in our tests, it told rightly whether a magnet has a net moment or is an antiferromagnet in 82 of 96, made strong magnets' net moments 14% too large on average, and gave moments to 13 of 22 that have no magnetic order. Its competing phases and elements may have used any of our builds. Put on one zero, their energies agreed within 0.13 meV per atom in nine of ten, but about one magnetic run in fifty ended in another state."}, "notes": ["The moments are spins alone, and a site's is that within a sphere whose radius is about 0.4 of its atom's shortest bond.", "Plain r²SCAN's moments in the antiferromagnetic metals that we tested were about right where the measured ones are large, but 1 to 2 μB too high where those are about 2 μB or less. Plain r²SCAN also gives moments, small or large, to many metals that have no magnetic order."], "caution": "Some of these results are doubtful; see the notes after them.", "structure": {"cell": {"a": 2.845, "c": 10.847}, "sites": [["V", "2a", 0, 0, 0], ["Mo", "2b", 0, 0, 0.25], ["N", "4f", "1/3", "2/3", 0.1238]], "relaxed_in": "r²SCAN", "starting_structure": "a guess, made by putting other elements into another crystal's structure, and relaxing or resizing it with learned potentials"}, "values": {"magnetic_order": "antiferromagnetic", "kind_of_order_is_decided_in_this_method": true, "net_moment_μB_per_formula_unit": 0.0, "site_moments_μB": {"V": [1.22, -1.22]}, "list_of_orders": [{"order": "spins opposed in 2/3 of the V–V pairs at 2.82 Å, 2/3 at 4.88 Å and all at 5.43 Å", "energy_meV_per_magnetic_atom": -89}, {"order": "spins opposed in 2/3 of the V–V pairs at 2.82 Å, 2/3 at 4.88 Å and half at 5.43 Å", "energy_meV_per_magnetic_atom": -87}, {"order": "the ground state's order (spins opposed in 2/3 of the V–V pairs at 2.82 Å, 2/3 at 4.88 Å and none at 5.43 Å)", "energy_meV_per_magnetic_atom": -85}, {"order": "spins opposed in 2/3 of the V–V pairs at 2.82 Å, 1/3 at 4.88 Å and half at 5.43 Å", "energy_meV_per_magnetic_atom": -70}, {"order": "no moments", "energy_meV_per_magnetic_atom": 0}]}, "ground_state": {"method": "r²SCAN", "program": "dft", "energy_above_hull_meV_per_atom": 38}, "notes_on_the_results": {"notes": ["By their coarse meshes of k-points, the list's energies can be several meV off.", "Spins are opposed in 2/3 of the V–V pairs at 2.84 Å. The spins form alternating (100) layers, 2.5 Å apart.", "This is the lowest state found from ten collinear starts. The list's distances and energies, per V, are from rougher runs with fewer k-points, on the structure relaxed from parallel spins. With the two compared states relaxed and with the full k-points, this state lies 107 meV per V below the state without moments. The order that is lowest in the list ends 0.9 meV per V above this one. The list leaves out further states, from −69 up.", "In its magnetic order, a distortion shifts atoms by up to 0.01 Å, which is averaged out in the structure that is given."]}}